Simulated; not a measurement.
{"series": "Adsorption of SiMe3(NMe2) on amorphous HfO₂, beyond DFT", "what_changes": "how the surface is ended", "about": "These values are gathered from the members' own records, and the series may have further members that aren't given here. A pair of members is compared in the methods that have both. The methods disagree on it if two put it in opposite orders, each by more than any stated margin, and it's otherwise too close to tell if one is within that margin. Signs are counted likewise. A percentage is null where the mean size is within the margin. Agreement between methods doesn't show that they're right.", "quantities": [{"quantity": "adsorption energy, in eV", "methods_and_checks": ["Plane-wave PAW DFT, with one adsorbate in a periodic slab's cell. A learned potential proposed the poses, r²SCAN+rVV10 relaxed the best, and the other functionals took its lowest structure, which they relaxed again on metals and left as it was elsewhere, so another form may be lower in them. Each value is for the lowest structure found in which the adsorbate stays whole, counted from the clean slab and the free adsorbate, and is negative for binding. A member that reacted in every start, or in effect in its lowest structure, is missing. Reactions weren't searched for and no barrier was calculated, so a member with no remark on a lower product may be only metastable too. Members can also differ in their cell, as each one's coverage shows, and unlike surfaces in their slab's thickness and in how fully they're ended. The methods beyond DFT are single points on r²SCAN+rVV10's structures. The RPA takes the whole slab and PBEsol's orbitals, and rSE adds renormalised single excitations. A CCSD(T)-corrected value is RPA+rSE's on the slab, or failing that r²SCAN+rVV10's, plus CCSD(T)'s difference from it on a capped cluster."], "members": [{"member": "amorphous HfO₂ with 6.7 F per nm²", "note": "0.8 per nm²; N bonded to the surface's Hf at 2.53 Å, reaching below the outermost atoms; counted from a metastable form of the clean slab; in r²SCAN+rVV10 its class is unchecked against measurements; in RPA+rSE its class is unchecked against measurements", "RPA+rSE": -1.58, "RPA": -1.3, "r²SCAN+rVV10": -1.56, "rev-vdW-DF2": -1.28, "RPBE-D3": -1.43, "HSE06-D3": -1.67, "ωB97M-V": -1.67}, {"member": "amorphous HfO₂ with 6.7 OH per nm²", "note": "0.8 per nm²; N bonded to the surface's Hf at 2.67 Å, reaching below the outermost atoms; in r²SCAN+rVV10 its class is unchecked against measurements; in RPA+rSE its class is unchecked against measurements", "RPA+rSE": -1.21, "RPA": -0.89, "r²SCAN+rVV10": -1.18, "rev-vdW-DF2": -0.92, "RPBE-D3": -1.08, "HSE06-D3": -1.29, "ωB97M-V": -1.32}], "agreement": {"margin": 0.05, "all methods": {"on_each_member's_sign": {"agree": 2, "disagree": 0}, "on_each_pair's_order": {"agree": 1, "disagree": 0}}, "RPA against RPA+rSE": {"on_each_member's_sign": {"agree": 2, "disagree": 0}, "on_each_pair's_order": {"agree": 1, "disagree": 0}, "mean_difference": 0.3, "mean_absolute_difference_as_percent_of_the_mean_size": 21.5, "mean_absolute_difference_in_changes_between_members_as_percent_of_their_mean_size": 10.8}, "r²SCAN+rVV10 against RPA+rSE": {"on_each_member's_sign": {"agree": 2, "disagree": 0}, "on_each_pair's_order": {"agree": 1, "disagree": 0}, "mean_difference": 0.025, "mean_absolute_difference_as_percent_of_the_mean_size": 1.8, "mean_absolute_difference_in_changes_between_members_as_percent_of_their_mean_size": 2.7}, "rev-vdW-DF2 against RPA+rSE": {"on_each_member's_sign": {"agree": 2, "disagree": 0}, "on_each_pair's_order": {"agree": 1, "disagree": 0}, "mean_difference": 0.295, "mean_absolute_difference_as_percent_of_the_mean_size": 21.1, "mean_absolute_difference_in_changes_between_members_as_percent_of_their_mean_size": 2.7}, "RPBE-D3 against RPA+rSE": {"on_each_member's_sign": {"agree": 2, "disagree": 0}, "on_each_pair's_order": {"agree": 1, "disagree": 0}, "mean_difference": 0.14, "mean_absolute_difference_as_percent_of_the_mean_size": 10.0, "mean_absolute_difference_in_changes_between_members_as_percent_of_their_mean_size": 5.4}, "HSE06-D3 against RPA+rSE": {"on_each_member's_sign": {"agree": 2, "disagree": 0}, "on_each_pair's_order": {"agree": 1, "disagree": 0}, "mean_difference": -0.085, "mean_absolute_difference_as_percent_of_the_mean_size": 6.1, "mean_absolute_difference_in_changes_between_members_as_percent_of_their_mean_size": 2.7}, "ωB97M-V against RPA+rSE": {"on_each_member's_sign": {"agree": 2, "disagree": 0}, "on_each_pair's_order": {"agree": 1, "disagree": 0}, "mean_difference": -0.1, "mean_absolute_difference_as_percent_of_the_mean_size": 7.2, "mean_absolute_difference_in_changes_between_members_as_percent_of_their_mean_size": 5.4}}}]}